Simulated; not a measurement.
{"material": "I4/mmm Rb₂HgO₂(001) on F-43m CdS(100)", "family": "junctions of semiconductors and insulators", "design": {"substrate": "CdS F-43m", "film": "Rb2HgO2", "fit": 1}, "method": "One abrupt interface between two stoichiometric slabs in vacuum, at 0 K, with the film strained to the substrate. Indices are on the axes of each space group's standard setting. Each crystal was relaxed beforehand in r²SCAN+rVV10 in VASP. The learned potential PET-MAD ranked its faces and endings, and with D3 chose the arrangement, and but for magnetic metals and some other magnets set the film's thinning and inner displacements and each slab's far face, which DFT holds as they are. r²SCAN+rVV10 in our DFT code (PAW, 480 eV, dipole correction) relaxed up to 6 Å on each side of the interface, and the same atoms of each slab alone, for up to three pairs of endings. The values are those of the pair with the highest work of separation less the cost of its two cuts, which is the potential's less what the bare slabs gain in DFT. Band edges are those of the unstrained bulk crystals in HSE06, plus any spin–orbit shift from r²SCAN in VASP, lined up by the atoms' potentials in each slab's middle, and followed to the interface along any field there.", "check_against_measurements": {"summary": "The valence offsets were compared with published measurements on 103 pairs, whatever face was measured, and the conduction offsets on 40, many of them derived from measured gaps. They were 0.91 and 0.93 eV off (root mean square). Half of the valence offsets were within 0.38 eV, but 19 missed by over 1 eV, and the worst by 3.9 eV. Sorted afterwards, those with a face that is said to be made neutral by a partly filled plane, or with a warning of a field, did no better than predicting no change, and those with a gap of over 6 eV were about 1.2 eV off. The work and the dipole are unchecked. About a fifth of the library was added after this comparison: most of its magnets, ordered alloys and semimetals, every crystal of over 24 atoms, and those with Pr, Nd or a noble gas.", "properties": {"valence offset": {"bar": "missed, with a mean error in a change of 0.92 eV, against a bar of 0.35 and 1.76 for predicting no change", "least_change_taken_as_resolved": "0.95 eV"}, "conduction offset": {"bar": "missed, with a mean error in a change of 0.70 eV, against a bar of 0.35 and 1.42 for predicting no change", "least_change_taken_as_resolved": "0.95 eV"}}}, "known_limit": "Our DFT code often warns that a k-mesh, which is shifted off Γ, lacks the crystal's symmetry. For 107 bulk crystals with that warning, the HSE06 gaps were within 0.1 eV of VASP's. Its effect on the slabs is untested.", "warnings": ["Nothing tests how far the two crystals would react in time, or whether this interface could be grown. Other faces, endings or oxygen contents can give very different values."], "caution": "Some of these results are doubtful; see the notes after them.", "substrate": {"formula": "CdS", "space_group": "F-43m", "lattice_lengths_A": [5.862, 5.862, 5.862], "face": "(100)", "cells_in_the_ending": 2, "outer_planes_before_relaxing": "Cd, S₂ at 1.5 Å, Cd₂ at 2.9 Å", "on_the_relaxed_bare_face": "each element's outermost atom lies at a depth of 0.0 Å for Cd and 0.2 Å for S", "hse06_gap_eV": 2.11, "r2scan_rvv10_gap_without_spin_orbit_coupling_eV": 1.5, "spin_orbit_coupling_included": true, "bare_ionisation_energy_eV": 6.21, "bare_electron_affinity_eV": 4.1}, "film": {"formula": "Rb2HgO2", "space_group": "I4/mmm", "lattice_lengths_A": [4.087, 4.087, 14.263], "face": "(001)", "cells_in_the_ending": 1, "outer_planes_before_relaxing": "Rb, O at 0.4 Å, Hg at 2.4 Å", "on_the_relaxed_bare_face": "each element's outermost atom lies at a depth of 0.0 Å for Rb, 0.4 Å for O and 2.4 Å for Hg", "note": "The lattice lengths are the unstrained crystal's, and the bare levels the strained film's.", "hse06_gap_eV": 3.39, "r2scan_rvv10_gap_without_spin_orbit_coupling_eV": 2.46, "spin_orbit_coupling_included": true, "bare_ionisation_energy_eV": 3.79, "bare_electron_affinity_eV": 0.4}, "fit": "2 cells of Rb₂HgO₂(001) on 2 of CdS(100), with [110] along [001], in 34.4 Å² and 62 atoms; the film is strained by +1.4% and +1.4% in the plane and −0.5% along its normal", "values": {"valence_offset_eV": -0.28, "conduction_offset_eV": 1.0, "work_of_separation_J_per_m2": 0.65, "shortest_distance_across_A": 2.24, "interface_dipole_eV": -2.7, "alignment": "straddling (type I), with the lower conduction edge in CdS and the higher valence edge in CdS"}, "standard_errors": {}, "definitions": {"valence_offset_eV": "The film's valence edge less the substrate's.", "conduction_offset_eV": "The film's conduction edge less the substrate's.", "work_of_separation_J_per_m2": "The energy to part the interface into two relaxed slabs, with the film still strained.", "shortest_distance_across_A": "The shortest distance between an atom of the substrate and one of the film.", "interface_dipole_eV": "How far joining raises the film's levels against the substrate's, from where a common vacuum level puts them."}, "search": ["the learned potential PET-MAD, with D3's dispersion, relaxed 32 placings of 2 pairs of endings, and has a work of separation of 0.68 J/m² for this one", "CdS(100) is made neutral by a partly filled outer plane, and ends, before relaxing and in 2 cells of its face, in Cd, S₂ at 1.5 Å, Cd₂ at 2.9 Å", "Rb₂HgO₂ ends, before relaxing and in one cell of its face, in Rb, O at 0.4 Å, Hg at 2.4 Å"], "other_endings": ["in the same DFT with CdS ending in S, Cd₂ at 1.5 Å, S₂ at 2.9 Å, which ranks 0.73 J/m² behind: valence offset +1.66 eV, conduction offset +2.95 eV, dipole −2.36 eV and work of separation 0.22 J/m², with a bare ionisation energy of 7.82 eV for CdS and O–S nearest across (its joined cell's furthest atom, of Cd, moved 0.50 Å; less sure, for charge in r²SCAN's own bands)"], "bonding": "shortest distance across 2.24 Å (O–Cd, the film's atom first); contacts within 1.17 times their covalent radii and 0.7 Å of both atoms' shortest: O–Cd 2.9 per nm² at 2.24 Å, Rb–S 11.6 per nm² at 3.43–3.44 Å", "structure": {"cell_A": [[4.145, 4.145, 0.0], [-4.145, 4.145, 0.0], [0.0, 0.0, 56.0]], "symbols": "Cd S S Cd Cd S S Cd Cd S S Cd Cd S S Cd Cd S S Cd Cd S S Cd Cd S S Cd Cd S S Cd Rb O Hg O Rb Rb O Hg O Rb Rb O Hg O Rb Rb O Hg O Rb Rb O Hg O Rb Rb O Hg O Rb", "substrate_atoms": 32, "positions_from_the_learned_potential_A": [[0.0, 8.28, 6.77], [1.82, 4.14, 6.97], [-1.82, 4.14, 6.97], [-2.07, 6.21, 8.46], [2.07, 6.22, 8.46], [0.0, 2.06, 9.94], [-0.0, 6.23, 9.94], [-0.0, 0.0, 11.39], [-0.0, 4.15, 11.39], [2.07, 4.15, 12.86], [-2.07, 4.15, 12.86], [-2.07, 6.22, 14.32], [-2.07, 2.07, 14.32], [-0.0, 2.07, 15.79], [-0.0, 6.22, 15.79], [-4.15, 4.15, 17.25], [0.0, 4.15, 17.25], [2.07, 4.15, 18.72], [-2.07, 4.15, 18.72], [2.07, 2.07, 20.19], [-2.07, 2.07, 20.19], [-0.0, 2.07, 21.65], [-0.0, 6.22, 21.65], [-4.15, 4.15, 23.12], [0.0, 4.15, 23.12], [2.06, 4.15, 24.56], [-2.06, 4.15, 24.57], [2.07, 2.08, 26.03], [2.07, 6.22, 26.03], [-0.0, 1.86, 27.51], [-0.0, 6.44, 27.51], [-0.01, 4.16, 28.21], [2.03, 2.08, 49.23], [-0.04, 4.16, 48.79], [-0.04, 4.15, 46.81], [-0.04, 4.15, 44.85], [2.03, 2.08, 44.46], [-0.04, 4.15, 42.11], [2.03, 2.08, 41.72], [2.03, 2.08, 39.74], [2.03, 2.08, 37.75], [-0.04, 4.15, 37.37], [2.03, 2.08, 35.02], [-0.04, 4.15, 34.41], [-0.02, 4.16, 32.45], [-0.0, 4.16, 30.45], [2.07, 2.09, 30.24], [2.03, 6.23, 49.23], [4.11, 4.16, 48.79], [4.11, 4.15, 46.81], [4.1, 4.15, 44.85], [2.03, 6.22, 44.46], [4.1, 4.15, 42.11], [2.03, 6.22, 41.72], [2.03, 6.22, 39.74], [2.03, 6.22, 37.75], [4.1, 4.15, 37.37], [2.03, 6.22, 35.02], [4.1, 4.15, 34.76], [4.12, 4.16, 32.79], [0.02, 0.02, 30.86], [-2.08, 2.09, 30.24]], "relaxed_positions_A": [[0.0, 8.28, 6.77], [1.82, 4.14, 6.97], [-1.82, 4.14, 6.97], [-2.07, 6.21, 8.46], [2.07, 6.22, 8.46], [0.0, 2.06, 9.94], [-0.0, 6.23, 9.94], [0.0, 0.0, 11.39], [0.0, 4.15, 11.39], [2.07, 4.15, 12.86], [-2.07, 4.15, 12.86], [-2.07, 6.22, 14.32], [-2.07, 2.07, 14.32], [0.0, 2.07, 15.79], [0.0, 6.22, 15.79], [-4.15, 4.15, 17.25], [0.0, 4.15, 17.25], [2.07, 4.15, 18.72], [-2.07, 4.15, 18.72], [2.07, 2.07, 20.19], [-2.07, 2.07, 20.19], [0.0, 2.07, 21.65], [0.0, 6.22, 21.65], [-4.15, 4.15, 23.12], [0.0, 4.15, 23.12], [2.06, 4.15, 24.57], [-2.06, 4.15, 24.57], [2.07, 2.08, 26.03], [2.07, 6.22, 26.03], [-0.0, 1.86, 27.52], [-0.0, 6.44, 27.52], [-0.01, 4.15, 28.23], [2.04, 2.08, 49.23], [-0.03, 4.16, 48.78], [-0.03, 4.15, 46.81], [-0.03, 4.15, 44.84], [2.04, 2.08, 44.46], [-0.03, 4.15, 42.1], [2.04, 2.08, 41.72], [2.04, 2.08, 39.74], [2.04, 2.08, 37.75], [-0.03, 4.15, 37.37], [2.04, 2.08, 35.01], [-0.04, 4.15, 34.42], [-0.02, 4.15, 32.47], [-0.0, 4.16, 30.47], [2.07, 2.08, 30.25], [2.04, 6.23, 49.23], [4.12, 4.16, 48.78], [4.11, 4.15, 46.81], [4.11, 4.15, 44.84], [2.04, 6.22, 44.46], [4.11, 4.15, 42.1], [2.04, 6.22, 41.72], [2.04, 6.22, 39.74], [2.04, 6.22, 37.75], [4.11, 4.15, 37.37], [2.04, 6.22, 35.01], [4.1, 4.15, 34.77], [4.13, 4.16, 32.81], [0.01, 0.02, 30.87], [-2.08, 2.08, 30.25]], "largest_force_eV_per_A": 0.021}, "notes_on_the_results": {"warnings": ["CdS's bare levels, and so the dipole, are those of its partly filled plane, and may be far from a real surface's. So may the line-up, where the crystals hardly bond.", "Alone, the slab of CdS has rearranged, moving an atom of Cd by 1.2 Å, much as in the joined cell. Its bare levels are that slab's, and the work is measured against it."]}, "run_times": ["structure search with the learned potential PET-MAD and D3 (62 atoms): 147 s on 16 vCPUs (AMD EPYC).", "r²SCAN+rVV10 potentials and edges of a bulk crystal in our DFT code, 2 runs (2 to 5 atoms): 5 to 13 s each on 16 vCPUs (AMD EPYC, Intel Xeon).", "HSE06 band edges of a bulk crystal in our DFT code, 2 runs (2 to 5 atoms): 7 to 8 s each on 16 vCPUs (AMD EPYC, Intel Xeon).", "r²SCAN+rVV10 relaxation of a slab in our DFT code, 5 runs (30 to 62 atoms): 37 to 457 s each on 16 vCPUs (AMD EPYC).", "r²SCAN+rVV10 single point of a slab in our DFT code, 5 runs (30 to 62 atoms): 16 to 151 s each on 16 vCPUs (AMD EPYC, Intel Xeon)."]}